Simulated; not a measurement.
{"material": "amorphous Ge₁₇Sb₁₇Te₆₆", "family": "chalcogenide glasses", "design": {"Ge": 17, "As": 0, "Sb": 17, "Si": 0, "Ga": 0, "chalcogens": {"Te": 100}}, "nominal_atomic_percent": {"Ge": 17, "Sb": 17, "Te": 66.0}, "method": "One small cell of this glass, which a learned potential quenched from the melt. r²SCAN-D3 in the DFT code relaxed the atoms without spin, in a cell whose volume the potential had set, and HSE06 was run on the result. A gap lies between a cell's highest filled and lowest empty levels at Γ. The gap without tail states leaves about four orbitals per hundred atoms out of each band. The formation energy is from the elements' crystals, with no correction. The quench is many orders of magnitude faster than any real melt's, and the glass has no hydrogen or pores, so a deposited film may be denser or lighter. This composition may crystallise or unmix when it is really melted. In tests r²SCAN-D3 lowered the potential's resting cells by 20 to 75 meV/atom, so the potential's structures are approximate.", "check_against_measurements": "None of these values has been checked against measurements.", "atoms_in_the_cell": {"Ge": 14, "Sb": 14, "Te": 54}, "shows_crystalline_order": false, "formation_energy_ev_per_atom": 0.013, "r2scan_gap_ev": 0.644, "r2scan_gap_without_tail_states_ev": 0.987, "hse06_gap_ev": 0.932, "hse06_gap_without_tail_states_ev": 1.279, "relaxation": {"converged": true, "steps": 28, "energy_change_ev": -3.278, "largest_force_left_ev_per_angstrom": 0.06}, "structure_from_the_learned_potential": {"cubic_cell_side_angstrom": 14.086, "positions_angstrom": {"Ge": [[10.916, 4.184, 11.478], [10.604, 0.081, 12.255], [12.19, 13.424, 0.08], [6.149, 9.315, 13.675], [6.601, 13.333, 13.258], [11.472, 6.325, 2.584], [11.852, 0.497, 4.223], [2.254, 6.591, 6.996], [1.14, 10.333, 8.631], [4.773, 9.57, 7.346], [0.482, 13.509, 6.659], [4.948, 12.627, 4.76], [1.289, 1.451, 13.484], [0.993, 6.096, 3.142]], "Sb": [[10.85, 0.285, 8.173], [4.077, 5.64, 0.784], [7.827, 1.179, 5.325], [1.553, 13.206, 2.478], [3.969, 2.564, 7.168], [7.77, 11.476, 7.657], [10.146, 9.986, 0.335], [4.828, 1.941, 2.771], [4.269, 1.911, 11.276], [10.192, 4.016, 6.46], [8.937, 6.787, 9.381], [10.682, 7.772, 6.137], [8.071, 5.837, 13.307], [13.761, 7.063, 11.155]], "Te": [[3.335, 10.898, 2.765], [0.906, 13.676, 11.623], [6.712, 13.77, 2.953], [8.577, 1.158, 13.54], [2.49, 7.688, 4.59], [1.855, 3.955, 12.641], [7.473, 8.465, 1.67], [8.668, 2.255, 8.111], [12.308, 10.154, 12.485], [11.394, 5.472, 8.749], [6.588, 10.002, 5.469], [13.452, 1.404, 1.231], [9.909, 13.112, 5.636], [9.769, 12.591, 10.308], [2.346, 10.361, 10.942], [4.932, 3.99, 9.46], [12.596, 5.685, 0.289], [10.107, 9.344, 8.396], [4.651, 7.022, 7.889], [5.897, 10.435, 9.52], [0.598, 7.606, 1.045], [2.338, 4.0, 2.368], [11.984, 1.792, 10.796], [0.137, 7.86, 8.305], [8.231, 4.13, 10.979], [2.418, 7.655, 11.507], [0.01, 11.556, 0.007], [13.384, 8.768, 5.59], [9.726, 9.63, 4.24], [2.871, 0.537, 4.672], [8.963, 5.594, 2.904], [2.308, 0.855, 9.487], [6.309, 0.06, 10.696], [12.902, 1.75, 6.458], [12.976, 5.081, 4.348], [5.886, 13.752, 7.166], [10.536, 3.581, 0.056], [10.385, 12.501, 1.718], [0.405, 4.431, 10.343], [5.237, 7.165, 2.945], [2.654, 10.916, 6.581], [8.061, 5.964, 6.554], [5.79, 7.203, 12.159], [3.538, 0.438, 0.408], [1.642, 4.103, 6.562], [7.915, 10.933, 12.504], [12.016, 8.985, 2.652], [6.046, 3.638, 0.551], [3.899, 10.569, 0.044], [13.218, 11.97, 8.484], [10.012, 7.558, 12.051], [9.672, 2.833, 3.526], [5.807, 3.603, 5.086], [13.527, 12.311, 4.402]]}}, "structure_relaxed_by_dft": {"cubic_cell_side_angstrom": 14.086, "positions_angstrom": {"Ge": [[10.746, 4.052, 11.861], [10.561, 0.212, 12.13], [12.053, 13.479, 14.059], [5.923, 9.436, 13.728], [6.421, 13.331, 13.338], [11.723, 6.461, 2.781], [12.011, 0.311, 4.157], [2.422, 6.648, 6.961], [1.35, 10.358, 8.661], [4.96, 9.428, 7.541], [0.725, 13.561, 6.694], [4.917, 12.68, 4.689], [1.21, 1.378, 13.381], [1.314, 6.167, 3.248]], "Sb": [[11.086, 0.292, 8.117], [3.921, 5.62, 14.071], [7.769, 1.051, 5.359], [1.571, 13.109, 2.356], [4.135, 2.349, 7.02], [7.998, 11.383, 7.685], [10.18, 10.024, 0.609], [4.773, 1.928, 2.578], [4.316, 2.036, 11.305], [10.209, 4.133, 6.469], [8.725, 7.084, 9.35], [10.904, 7.936, 6.201], [7.892, 5.594, 13.567], [12.193, 6.286, 11.659]], "Te": [[3.198, 10.759, 2.674], [0.711, 13.701, 11.422], [6.686, 13.769, 2.864], [8.536, 0.944, 13.574], [2.754, 7.813, 4.69], [1.443, 3.909, 12.687], [6.9, 8.631, 1.89], [8.905, 2.187, 8.05], [12.033, 10.019, 12.587], [11.337, 6.039, 8.898], [6.701, 9.909, 5.605], [13.319, 1.419, 1.069], [10.115, 13.013, 5.752], [9.84, 12.687, 10.264], [2.825, 9.861, 10.801], [5.381, 3.678, 9.169], [12.734, 5.458, 0.586], [10.208, 9.542, 8.408], [4.577, 6.965, 8.32], [6.285, 10.203, 9.626], [0.719, 7.594, 1.136], [2.459, 4.066, 2.163], [12.061, 2.046, 10.939], [0.301, 7.895, 8.283], [8.293, 4.377, 11.008], [1.355, 7.626, 11.366], [14.014, 11.742, 13.748], [13.51, 9.047, 5.858], [9.811, 9.537, 4.106], [2.867, 0.657, 4.356], [9.176, 5.995, 3.136], [1.919, 1.341, 9.459], [5.738, 13.81, 10.761], [13.186, 1.651, 6.29], [13.289, 5.265, 4.539], [5.912, 13.829, 7.093], [10.288, 3.769, 0.316], [10.52, 12.551, 1.875], [1.215, 4.062, 9.824], [5.158, 6.537, 2.406], [2.936, 10.917, 6.684], [8.074, 5.965, 6.731], [5.797, 7.347, 12.165], [3.456, 0.408, 0.245], [1.711, 4.189, 6.604], [7.813, 11.026, 12.754], [12.26, 9.051, 2.655], [5.774, 3.454, 13.757], [3.472, 10.445, 13.986], [13.459, 12.078, 8.625], [9.878, 7.747, 12.273], [9.591, 3.267, 3.723], [5.827, 3.436, 5.064], [13.71, 12.288, 4.431]]}}, "run_times": ["a learned potential's quench at 0.5 K/ps in LAMMPS, 4 melts to a run, 4 runs (400 atoms): 5,515 to 7,130 s each on 4 vCPUs (AMD EPYC).", "a learned potential's quench of 6 small cells in LAMMPS (82 atoms): 229 s on 4 vCPUs (AMD EPYC).", "r²SCAN-D3 relaxation, 6 runs (82 to 83 atoms): 209 to 888 s each on 16 vCPUs (AMD EPYC, Intel Xeon).", "r²SCAN-D3 single point, 6 runs (82 to 83 atoms): 11 to 25 s each on 16 vCPUs (AMD EPYC, Intel Xeon).", "HSE06 single point, 6 runs (82 to 83 atoms): 39 to 93 s each on 16 vCPUs (AMD EPYC, Intel Xeon)."]}